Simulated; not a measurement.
{"material": "I4/mmm ZrH₂(101) on Pnma Ba₅P₄(001)", "family": "metals on semiconductors and insulators", "design": {"substrate": "Ba5P4", "film": "ZrH2", "fit": 1}, "method": "Our DFT code. r²SCAN+rVV10 with PAW at 480 eV and a dipole correction, on two stoichiometric slabs that meet at one interface, in vacuum. A metal's slab is about 12 Å thick, and another's about 18 to 22 Å, or less in the densest crystals. The learned potential PET-MAD, with D3, thins the strained film, relaxes each slab's far face, and searches the placings of a few stored endings. It moves a magnetic metal, and some other magnets, only as a whole, and those thin as a usual metal does. For up to three pairs of endings, DFT then relaxes up to 6 Å on each side of the interface, with the rest of the film rigid, and the same atoms of each slab alone. The values are those of the pair with the highest work of separation less the cost of its two cuts, which is the potential's less what the bare slabs gain in DFT. Band edges are the unstrained bulk crystals' in HSE06, plus spin–orbit shifts from r²SCAN in VASP where an element is as heavy as Cu (in a magnet, only with Se, Br, Te or I). They are lined up by the atoms' potentials in each slab's middle, and followed to the interface along any field there. Where a metal's carriers enter r²SCAN's own bands, they are read just behind the relaxed atoms. The crystals were relaxed once beforehand in VASP's r²SCAN+rVV10, and PET-MAD ranked their faces.", "check_against_measurements": {"summary": "The barriers were compared with published measurements on 249 pairs, whatever face was measured and with a pair's two barriers related by its measured gap, and were 0.45 eV off for electrons and 0.53 for holes (root mean square), with the largest misses on wide gaps. Their differences between two substrates under one metal beat predicting none, though for electrons only narrowly without the gaps of over 5 eV, but those between two metals on one substrate didn't: they were 0.44 eV off against 0.38, though 70% of those measured at 0.2 eV or more had the right sign. The works were compared with those of 62 pairs, mostly from liquid drops on ceramics or glass and then raised by 28% (the median by which the solid metals' calculated surface energies exceed their liquids' measured surface tensions), and were 0.76 J/m² too high on average, most of all on nitrides, SiC and diamond, and their differences were worse than predicting none (1.04 against 0.54 J/m²). The dipole is unchecked. Where two metals' barriers were calculated to differ by 0.65 eV or more, the measured difference was typically a third of that, so a ranking of metals is the calculation's, and may not hold in real contacts. The 25 electron barriers that were calculated at 0.6 eV or less, with 1.5 eV or more for holes, were 0.5 eV too low on average. About a fifth of the library was added after this comparison: most of its magnets, ordered alloys and semimetals, every crystal of over 24 atoms, and those with Pr, Nd or a noble gas. Eleven electron barriers with those metals, seven of them Cr's, were then 0.77 eV off, or 0.43 without Cr on BN, which was 2.2 eV too low. Three more were stopped unfinished.", "properties": {"electron barrier": {"bar": "missed, with an error in a change of substrate of 0.63 eV, against a bar of 0.40 and 1.31 for predicting no change", "least_change_taken_as_resolved": "0.65 eV"}, "hole barrier": {"bar": "missed, with an error in a change of substrate of 0.80 eV, against a bar of 0.40 and 1.71 for predicting no change", "least_change_taken_as_resolved": "0.8 eV"}}, "failed": {"a barrier's change between two metals on one substrate": "an error of 0.44 eV, against a bar of 0.40 and 0.38 for predicting no change", "work of separation": "an error in a change of 1.04 J/m², against a bar of 0.45 and 0.54 for predicting no change"}}, "known_limit": "Against measurements of liquid metals on crystals with a gap, this method's works of separation did worse than predicting no change. They are those of ideal, clean faces, and can be many times the measured ones, above all on diamond, SiC and nitrides.", "no_result": "The band edges of bulk Ba₅P₄ couldn't be calculated, so no DFT was run on the interface. The electrons did not reach self-consistency.", "run_times": ["r²SCAN+rVV10 potentials and edges of a bulk crystal in our DFT code (36 atoms): 35 s on 16 vCPUs (Intel Xeon).", "HSE06 band edges of a bulk crystal in our DFT code (36 atoms): 22 s on 60 vCPUs (AMD EPYC).", "a step, with no result: 1,760 s on 16 vCPUs (AMD EPYC).", "structure search with the learned potential PET-MAD and D3 (276 atoms): 729 s on 16 vCPUs (AMD EPYC)."]}